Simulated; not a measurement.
{"series": "On ZnF₂(110), one Zn atom takes one CH₃CN after another", "what_changes": "their number", "about": "These values are gathered from the members' own records, and the series may have further members that aren't given here. A pair of members is compared in the methods that have both. The methods disagree on it if two put it in opposite orders, each by more than any stated margin, and it's otherwise too close to tell if one is within that margin. Signs are counted likewise. A percentage is null where the mean size is within the margin. Agreement between methods doesn't show that they're right.", "quantities": [{"quantity": "the energy of the whole removal from this site, in eV", "methods_and_checks": ["A model of a step in thermal atomic layer etching. Materials and reagents are varied systematically, so this pair needn't be a known or workable etch. Each value is the energy of its equation's right side less the left, so a large positive one is a very unfavourable step. What isn't in square brackets is a gas. Each gas is the one written molecule, though some would condense or form dimers, as those of Al and Ga do strongly. Plane-wave PAW DFT, with no zero-point terms. Learned potentials proposed the structures, r²SCAN+rVV10 converged them, and any other method is a single point on those. RPBE has no dispersion term, so can put a state that dispersion binds, as it does a large adsorbed molecule, far too high. This sort of step hasn't been checked against measurements on surfaces. With two or more ligands on the atom, one search alone can miss a far lower form. "], "members": [{"member": "1", "note": "[surface] + CH₃CN → [vacancy] + ZnF₂(CH₃CN). In r²SCAN+rVV10 the vacancy can heal by 0.7 eV.", "r²SCAN+rVV10": 3.34, "HSE06-D3(BJ)": 2.94, "rev-vdW-DF2": 2.54, "RPBE": 1.43, "ωB97M-V": 3.21}, {"member": "2", "note": "[surface] + 2 CH₃CN → [vacancy] + ZnF₂(CH₃CN)₂. In r²SCAN+rVV10 the vacancy can heal by 0.7 eV.", "r²SCAN+rVV10": 2.76, "HSE06-D3(BJ)": 2.51, "rev-vdW-DF2": 2.15, "RPBE": 1.33, "ωB97M-V": 2.74}], "agreement": {"margin": 0.03, "all methods but RPBE": {"on_each_member's_sign": {"agree": 2, "disagree": 0}, "on_each_pair's_order": {"agree": 1, "disagree": 0}}, "all methods": {"on_each_member's_sign": {"agree": 2, "disagree": 0}, "on_each_pair's_order": {"agree": 1, "disagree": 0}}, "HSE06-D3(BJ) against r²SCAN+rVV10": {"on_each_member's_sign": {"agree": 2, "disagree": 0}, "on_each_pair's_order": {"agree": 1, "disagree": 0}, "mean_difference": -0.325, "mean_absolute_difference_as_percent_of_the_mean_size": 10.7, "mean_absolute_difference_in_changes_between_members_as_percent_of_their_mean_size": 25.9}, "rev-vdW-DF2 against r²SCAN+rVV10": {"on_each_member's_sign": {"agree": 2, "disagree": 0}, "on_each_pair's_order": {"agree": 1, "disagree": 0}, "mean_difference": -0.705, "mean_absolute_difference_as_percent_of_the_mean_size": 23.1, "mean_absolute_difference_in_changes_between_members_as_percent_of_their_mean_size": 32.8}, "ωB97M-V against r²SCAN+rVV10": {"on_each_member's_sign": {"agree": 2, "disagree": 0}, "on_each_pair's_order": {"agree": 1, "disagree": 0}, "mean_difference": -0.075, "mean_absolute_difference_as_percent_of_the_mean_size": 2.5, "mean_absolute_difference_in_changes_between_members_as_percent_of_their_mean_size": 19.0}, "RPBE against r²SCAN+rVV10": {"on_each_member's_sign": {"agree": 2, "disagree": 0}, "on_each_pair's_order": {"agree": 1, "disagree": 0}, "mean_difference": -1.67, "mean_absolute_difference_as_percent_of_the_mean_size": 54.8, "mean_absolute_difference_in_changes_between_members_as_percent_of_their_mean_size": 82.8}}}, {"quantity": "the energy of the whole removal from the bulk crystal, in eV", "methods_and_checks": ["A model of a step in thermal atomic layer etching. Materials and reagents are varied systematically, so this pair needn't be a known or workable etch. Each value is the energy of its equation's right side less the left, so a large positive one is a very unfavourable step. What isn't in square brackets is a gas. Each gas is the one written molecule, though some would condense or form dimers, as those of Al and Ga do strongly. Plane-wave PAW DFT, with no zero-point terms. Learned potentials proposed the structures, r²SCAN+rVV10 converged them, and any other method is a single point on those. RPBE has no dispersion term, so can put a state that dispersion binds, as it does a large adsorbed molecule, far too high. This sort of step hasn't been checked against measurements on surfaces. With two or more ligands on the atom, one search alone can miss a far lower form. "], "members": [{"member": "1", "note": "[Zn's share of the crystal] + CH₃CN → ZnF₂(CH₃CN).", "r²SCAN+rVV10": 2.16, "HSE06-D3(BJ)": 1.93, "rev-vdW-DF2": 1.62, "RPBE": 0.88, "ωB97M-V": 2.08}, {"member": "2", "note": "[Zn's share of the crystal] + 2 CH₃CN → ZnF₂(CH₃CN)₂.", "r²SCAN+rVV10": 1.58, "HSE06-D3(BJ)": 1.5, "rev-vdW-DF2": 1.22, "RPBE": 0.78, "ωB97M-V": 1.61}], "agreement": {"margin": 0.03, "all methods but RPBE": {"on_each_member's_sign": {"agree": 2, "disagree": 0}, "on_each_pair's_order": {"agree": 1, "disagree": 0}}, "all methods": {"on_each_member's_sign": {"agree": 2, "disagree": 0}, "on_each_pair's_order": {"agree": 1, "disagree": 0}}, "HSE06-D3(BJ) against r²SCAN+rVV10": {"on_each_member's_sign": {"agree": 2, "disagree": 0}, "on_each_pair's_order": {"agree": 1, "disagree": 0}, "mean_difference": -0.155, "mean_absolute_difference_as_percent_of_the_mean_size": 8.3, "mean_absolute_difference_in_changes_between_members_as_percent_of_their_mean_size": 25.9}, "rev-vdW-DF2 against r²SCAN+rVV10": {"on_each_member's_sign": {"agree": 2, "disagree": 0}, "on_each_pair's_order": {"agree": 1, "disagree": 0}, "mean_difference": -0.45, "mean_absolute_difference_as_percent_of_the_mean_size": 24.1, "mean_absolute_difference_in_changes_between_members_as_percent_of_their_mean_size": 31.0}, "ωB97M-V against r²SCAN+rVV10": {"on_each_member's_sign": {"agree": 2, "disagree": 0}, "on_each_pair's_order": {"agree": 1, "disagree": 0}, "mean_difference": -0.025, "mean_absolute_difference_as_percent_of_the_mean_size": 2.9, "mean_absolute_difference_in_changes_between_members_as_percent_of_their_mean_size": 19.0}, "RPBE against r²SCAN+rVV10": {"on_each_member's_sign": {"agree": 2, "disagree": 0}, "on_each_pair's_order": {"agree": 1, "disagree": 0}, "mean_difference": -1.04, "mean_absolute_difference_as_percent_of_the_mean_size": 55.6, "mean_absolute_difference_in_changes_between_members_as_percent_of_their_mean_size": 82.8}}}]}